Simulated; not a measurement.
{"property": "how strain changes a point defect's energies", "host": "zinc-blende GaAs", "formula": "GaAs", "defect": "As on a site of Ga paired with a vacancy of Ga", "symbol": "As_Ga–v_Ga", "method": "Plane-wave PAW DFT, in a supercell of 256 sites with one k-point away from Γ, Gaussian smearing of 0.01 eV and no symmetry, at 0 K and without vibrations, dispersion or spin–orbit coupling. Each charge starts from its own lowest site, structure and spin, which a search of many sites, rebonded shapes and random moves had found in r²SCAN and HSE06, without strain and with an older build. Other low shapes or spins were tried again here, and any that came lower was taken. HSE06 relaxed the atoms to 0.005 eV/Å without strain, and to 0.01 at each strain of the series. DD-r²SCAN and r²SCAN each moved the atoms again, without strain. Each method has its own lattice and elastic constants, and its cutoff's middle is 390 eV in HSE06, 450 eV in DD-r²SCAN and 450 eV in r²SCAN. DD-r²SCAN is a dielectric-dependent global hybrid on r²SCAN, whose 8.6% of exact exchange is the inverse of r²SCAN's optical permittivity. G₀W₀ gives only the slope of the host's gap, on r²SCAN's orbitals and lattice and among 6×6×6 k-points, and warned that its gap or screening isn't converged. Each relaxed cell was searched for lower electronic states, with an open shell's net spin held. A strained one starts from the unstrained structure and magnetic order, so another form may come lower under strain. Dipoles come from the stress less the perfect supercell's, averaged over the defect's own symmetry. Charged formation energies have Kumagai and Oba's correction, with r²SCAN's static permittivity and its slope in the strain. Their dipoles take the band edge's own slope, in place of the program's estimated offset.", "known_error": "Against measurements, and as a share of their mean size, HSE06 missed the volumes of 12 dopants in Si, Ge, GaAs and diamond by 20% on average, the pressure shifts of 16 levels in Si, Ge, GaAs and InP by 19%, and the traceless dipoles of 6 defects in Si and diamond by 26%, with every clear sign right. Most of those levels' shifts are largely the band's own. No other host was checked, and so no oxide or nitride.", "definitions": "Strain and stress are positive in tension. The conventional cell's a lies along x and its b in the plane of x and y, and tensors are listed as xx, yy, zz, yz, xz and xy. The elastic dipole is minus the formation energy's slope in the strain, with the atoms' chemical potentials fixed. The relaxation volume is that energy's slope in the pressure, where 1 Å³ is 6.24 meV/GPa. It's the crystal's change of volume at a fixed number of sites. An atom's listed neighbours are only its nearest, and may leave out bonds that are over about a tenth longer. So these volumes and the series leave out the new site that a vacancy's atom may take elsewhere, which its formation volume and enthalpy would include. A charged defect's values depend on where its electrons go, and have the Fermi level tied to the valence band's top unless they name the conduction band. Where a strain splits either edge, dipoles and slopes take its mean, while the series takes the highest valence state and the lowest conduction one. Under biaxial strain the crystal is a film on the named plane with a free face, and under uniaxial stress a bar along the named direction with free sides, both by linear elasticity. Slopes are for the printed orientation under each equivalent plane or direction. The series takes at each sign the one that lowers the energy most, as if the defect could turn. Each charge is oriented and turned by itself, so the difference of two charges' printed slopes needn't be a level's.", "notes": ["By the search it can also take the charge +1, at which it wasn't strained."], "host_crystal": {"space_group": "F-43m", "a_b_c_Å": {"HSE06": [5.684, 5.684, 5.684], "DD-r²SCAN": [5.658, 5.658, 5.658], "r²SCAN": [5.668, 5.668, 5.668]}, "volume_per_atom_Å3": {"HSE06": 22.95, "DD-r²SCAN": 22.64, "r²SCAN": 22.76}, "bulk_modulus_GPa": {"HSE06": 72, "DD-r²SCAN": 75, "r²SCAN": 72}, "elastic_constants_in_HSE06_GPa": {"C11": 117, "C12": 50, "C44": 60}, "band_gap_eV": {"HSE06": 1.28, "DD-r²SCAN": 1.4, "r²SCAN": 0.96}, "gap_under_pressure_meV_per_GPa": {"HSE06": 117.0, "DD-r²SCAN": 113.9, "r²SCAN": 110.7, "G₀W₀": 123.9}, "dipole_to_add_per_unit_charge_for_the_conduction_band_in_HSE06_eV": [8.4, 8.4, 8.4, 0.0, 0.0, 0.0]}, "states": [{"charge": 0, "net_spin_μB": 1, "structure_in_HSE06": {"point_group_within_0.04_Å": "1", "in_words": "One As has 4 As at 2.47 to 2.48 Å, and lies on a site of Ga, which in the perfect crystal has 4 neighbours at a mean 2.46 Å. A site of Ga, which in the perfect crystal has 4 neighbours at a mean 2.46 Å, is empty, with 3 As at 2.15 to 2.17 Å and 1 As at 2.41 Å from its middle. The host's other largest moves are As by 0.32 Å. The largest moments, in μB, are 0.48 on As.", "nearest_atoms_Å": ["As -1.41 -1.41 -0.03", "As 0.17 0.13 -1.16", "As 2.68 2.62 -1.24", "As 0.20 2.67 1.31", "As 2.84 0.04 1.42", "As -0.02 -2.84 1.44", "As -2.88 -2.88 -1.39", "As -2.82 0.00 1.46"]}, "Bader_charges_and_volumes_in_HSE06": "As +0.03 e and 23.2 Å³; the perfect host's As -0.82 e and 29.4 Å³; the perfect host's Ga +0.82 e and 16.5 Å³", "elastic_dipole_eV": {"HSE06": [-5.6, -6.1, -5.6, 1.4, -2.3, 2.2], "DD-r²SCAN": [-5.3, -5.9, -5.2, 1.5, -2.4, 2.3], "r²SCAN": [-5.8, -6.5, -4.9, 1.2, -2.1, 2.6]}, "relaxation_volume_Å3": {"HSE06": -12.8, "DD-r²SCAN": -11.7, "r²SCAN": -12.7}, "slopes_of_the_formation_energy": {"meV_per_%_of_biaxial_strain": {"(0 0 1)": {"HSE06": 69, "DD-r²SCAN": 67, "r²SCAN": 81}, "(0 1 0)": {"HSE06": 60, "DD-r²SCAN": 55, "r²SCAN": 53}, "(1 0 0)": {"HSE06": 70, "DD-r²SCAN": 66, "r²SCAN": 64}}, "meV_per_%_of_strain_under_uniaxial_stress": {"[1 1 0]": {"HSE06": 12, "DD-r²SCAN": 10, "r²SCAN": 13}, "[1 -1 0]": {"HSE06": 56, "DD-r²SCAN": 56, "r²SCAN": 66}, "[1 0 -1]": {"HSE06": 6, "DD-r²SCAN": 3, "r²SCAN": 4}, "[0 1 1]": {"HSE06": 20, "DD-r²SCAN": 17, "r²SCAN": 20}, "[0 1 -1]": {"HSE06": 48, "DD-r²SCAN": 48, "r²SCAN": 43}, "[1 0 1]": {"HSE06": 53, "DD-r²SCAN": 51, "r²SCAN": 48}}}}, {"charge": -1, "net_spin_μB": 0, "structure_in_HSE06": {"point_group_within_0.04_Å": "m", "in_words": "One As has 4 As at 2.48 to 2.49 Å, and lies on a site of Ga, which in the perfect crystal has 4 neighbours at a mean 2.46 Å. A site of Ga, which in the perfect crystal has 4 neighbours at a mean 2.46 Å, is empty, with 4 As at 2.15 to 2.18 Å from its middle. The host's other largest moves are As by 0.32 Å.", "nearest_atoms_Å": ["As 1.41 -0.03 1.41", "As -0.15 -1.17 -0.15", "As -2.69 1.28 -0.17", "As -2.64 -1.27 -2.64", "As -0.17 1.28 -2.69", "As 2.82 1.46 0.01", "As 2.88 -1.39 2.88", "As 0.01 1.46 2.82"]}, "Bader_charges_and_volumes_in_HSE06": "As +0.03 e and 23.3 Å³", "elastic_dipole_eV": {"HSE06": [-6.7, -6.7, -6.7, 0.7, 0.1, 0.7], "DD-r²SCAN": [-6.2, -6.2, -6.2, 0.7, 0.0, 0.7], "r²SCAN": [-6.2, -6.1, -6.2, 0.7, -0.1, 0.7]}, "relaxation_volume_Å3": {"HSE06": -14.9, "DD-r²SCAN": -13.2, "r²SCAN": -13.6}, "relaxation_volume_with_the_Fermi_level_at_the_conduction_band_Å3": {"HSE06": -33.6, "DD-r²SCAN": -31.5, "r²SCAN": -31.3}, "slopes_of_the_formation_energy": {"meV_per_%_of_biaxial_strain": {"(0 0 1), (1 0 0)": {"HSE06": 77, "DD-r²SCAN": 71, "r²SCAN": 70}, "(0 1 0)": {"HSE06": 76, "DD-r²SCAN": 70, "r²SCAN": 72}}, "meV_per_%_of_strain_under_uniaxial_stress": {"[1 1 0], [0 1 1]": {"HSE06": 31, "DD-r²SCAN": 28, "r²SCAN": 28}, "[1 -1 0], [0 1 -1]": {"HSE06": 45, "DD-r²SCAN": 42, "r²SCAN": 41}, "[1 0 -1]": {"HSE06": 38, "DD-r²SCAN": 35, "r²SCAN": 34}, "[1 0 1]": {"HSE06": 36, "DD-r²SCAN": 34, "r²SCAN": 37}}}}, {"charge": -2, "net_spin_μB": 1, "structure_in_HSE06": {"point_group_within_0.04_Å": "m", "in_words": "One As has 4 As at 2.51 to 2.59 Å, and lies on a site of Ga, which in the perfect crystal has 4 neighbours at a mean 2.46 Å. A site of Ga, which in the perfect crystal has 4 neighbours at a mean 2.46 Å, is empty, with 4 As at 2.13 to 2.19 Å from its middle. The host's other largest moves are As by 0.33 Å. The largest moments, in μB, are 0.17 on As, 0.13 on As, 0.13 on As and 0.12 on As.", "nearest_atoms_Å": ["As 1.40 -0.03 1.40", "As -0.17 -1.19 -0.17", "As -2.65 -1.26 -2.65", "As -2.68 1.29 -0.15", "As -0.15 1.28 -2.68", "As 2.84 1.49 -0.06", "As -0.06 1.49 2.84", "As 2.92 -1.47 2.92"]}, "Bader_charges_and_volumes_in_HSE06": "As +0.12 e and 23.7 Å³", "elastic_dipole_eV": {"HSE06": [-4.6, -4.6, -4.6, -0.7, -0.1, -0.7], "DD-r²SCAN": [-4.0, -4.0, -4.0, -0.8, -0.2, -0.8], "r²SCAN": [-4.1, -4.1, -4.1, -0.6, -0.3, -0.6]}, "relaxation_volume_Å3": {"HSE06": -10.2, "DD-r²SCAN": -8.5, "r²SCAN": -9.0}, "relaxation_volume_with_the_Fermi_level_at_the_conduction_band_Å3": {"HSE06": -47.7, "DD-r²SCAN": -45.0, "r²SCAN": -44.5}, "slopes_of_the_formation_energy": {"meV_per_%_of_biaxial_strain": {"(0 0 1), (0 1 0), (1 0 0)": {"HSE06": 53, "DD-r²SCAN": 46, "r²SCAN": 47}}, "meV_per_%_of_strain_under_uniaxial_stress": {"[1 1 0], [0 1 1]": {"HSE06": 33, "DD-r²SCAN": 30, "r²SCAN": 29}, "[1 -1 0], [0 1 -1]": {"HSE06": 19, "DD-r²SCAN": 15, "r²SCAN": 16}, "[1 0 -1]": {"HSE06": 24, "DD-r²SCAN": 20, "r²SCAN": 20}, "[1 0 1]": {"HSE06": 27, "DD-r²SCAN": 24, "r²SCAN": 26}}}}], "levels": [{"transition": "(0/-1)", "above_the_valence_band_eV": {"HSE06": 0.31, "DD-r²SCAN": 0.33, "r²SCAN": 0.17}, "growth_of_its_distance_from_the_valence_band_meV_per_GPa": {"HSE06": -13, "DD-r²SCAN": -10, "r²SCAN": -5}, "growth_of_its_distance_from_the_conduction_band_meV_per_GPa": {"HSE06": 130, "DD-r²SCAN": 124, "r²SCAN": 116}}, {"transition": "(-1/-2)", "above_the_valence_band_eV": {"HSE06": 1.22, "DD-r²SCAN": 1.17, "r²SCAN": 0.93}, "growth_of_its_distance_from_the_valence_band_meV_per_GPa": {"HSE06": 29, "DD-r²SCAN": 29, "r²SCAN": 28}, "growth_of_its_distance_from_the_conduction_band_meV_per_GPa": {"HSE06": 88, "DD-r²SCAN": 85, "r²SCAN": 82}}], "agreement_of_the_methods": "Each of the defect's volumes and slopes has 3 methods. Of the 28 that aren't close to zero, they agree on every sign, and their range is a median 11% of the largest size. They agree on the order of the charges' volumes.", "series_in_HSE06": {"hydrostatic_pressure": {"volume_change_%": [-1.5, 0.0, 1.5], "pressure_GPa": [1.12, 0.0, -1.04], "band_gap_eV": [1.413, 1.285, 1.158], "charge_0": {"change_in_formation_energy_meV": [-97, 0, 76], "mean_distance_from_As_to_its_4_nearest_As_Å": [2.471, 2.48, 2.49], "mean_distance_from_an_empty_site_of_Ga_to_its_neighbours_Å": [2.181, 2.225, 2.27]}, "charge_-1": {"change_in_formation_energy_meV": [-110, 0, 91], "mean_distance_from_As_to_its_4_nearest_As_Å": [2.475, 2.484, 2.492], "mean_distance_from_an_empty_site_of_Ga_to_its_neighbours_Å": [2.134, 2.169, 2.204]}, "charge_-2": {"change_in_formation_energy_meV": [-79, 0, 60], "mean_distance_from_As_to_its_4_nearest_As_Å": [2.538, 2.548, 2.558], "mean_distance_from_an_empty_site_of_Ga_to_its_neighbours_Å": [2.133, 2.169, 2.205]}, "(0/-1)_above_the_valence_band_eV": [0.299, 0.312, 0.327], "(-1/-2)_above_the_valence_band_eV": [1.256, 1.225, 1.193], "notes": ["At +1.5%, (-1/-2) lies in the conduction band, so the charge -2 isn't stable in the gap there, though the supercell holds it."]}, "biaxial_strain_on_(0 0 1)_unless_another_is_named": {"strain_%": [-2.0, -1.0, 0.0, 1.0, 2.0], "stress_GPa": [-2.67, -1.29, 0.0, 1.2, 2.32], "volume_change_per_unit_strain": 1.15, "band_gap_eV": [1.392, 1.342, 1.285, 1.114, 0.947], "rise_of_the_valence_top_beyond_its_mean_slope_meV": [82, 39, 0, 72, 141], "what_spin–orbit_coupling_would_add_to_that_rise_meV": [1, 1, 0, -29, -48], "charge_0": {"plane": ["(1 0 0)", "(1 0 0)", null, "(0 1 0)", "(0 1 0)"], "change_in_formation_energy_meV": [-239, -91, 0, 47, 72], "mean_distance_from_As_to_its_4_nearest_As_Å": [2.456, 2.469, 2.48, 2.489, 2.498], "mean_distance_from_an_empty_site_of_Ga_to_its_neighbours_Å": [2.156, 2.19, 2.225, 2.253, 2.284]}, "charge_-1": {"plane": ["(0 0 1)", "(0 0 1)", null, "(0 1 0)", "(0 1 0)"], "change_in_formation_energy_meV": [-278, -126, 0, -10, -44], "mean_distance_from_As_to_its_4_nearest_As_Å": [2.465, 2.474, 2.484, 2.486, 2.489], "mean_distance_from_an_empty_site_of_Ga_to_its_neighbours_Å": [2.125, 2.147, 2.169, 2.201, 2.233]}, "charge_-2": {"plane": ["(0 0 1)", "(0 0 1)", null, "(0 1 0)", "(0 1 0)"], "change_in_formation_energy_meV": [-323, -144, 0, -105, -231], "mean_distance_from_As_to_its_4_nearest_As_Å": [2.529, 2.539, 2.548, 2.552, 2.556], "mean_distance_from_an_empty_site_of_Ga_to_its_neighbours_Å": [2.12, 2.144, 2.169, 2.201, 2.235]}, "(0/-1)_above_the_valence_band_eV": [0.273, 0.276, 0.312, 0.254, 0.196], "(-1/-2)_above_the_valence_band_eV": [1.18, 1.207, 1.225, 1.13, 1.038], "notes": ["At +1% and +2%, (-1/-2) lies in the conduction band, so the charge -2 isn't stable in the gap there, though the supercell holds it."]}, "uniaxial_stress_along_[1 1 0]_unless_another_is_named": {"strain_%": [-1.0, 0.0, 1.0], "stress_GPa": [-1.25, 0.0, 1.19], "volume_change_per_unit_strain": 0.56, "band_gap_eV": [1.27, 1.285, 1.2], "rise_of_the_valence_top_beyond_its_mean_slope_meV": [59, 0, 34], "what_spin–orbit_coupling_would_add_to_that_rise_meV": [-24, 0, -7], "charge_0": {"direction": ["[1 -1 0]", null, "[1 0 -1]"], "change_in_formation_energy_meV": [-71, 0, 2], "mean_distance_from_As_to_its_4_nearest_As_Å": [2.477, 2.48, 2.486], "mean_distance_from_an_empty_site_of_Ga_to_its_neighbours_Å": [2.197, 2.225, 2.237]}, "charge_-1": {"direction": ["[1 -1 0]", null, "[1 1 0]"], "change_in_formation_energy_meV": [-109, 0, -8], "mean_distance_from_As_to_its_4_nearest_As_Å": [2.48, 2.484, 2.489], "mean_distance_from_an_empty_site_of_Ga_to_its_neighbours_Å": [2.157, 2.169, 2.18]}, "charge_-2": {"direction": ["[1 1 0]", null, "[1 -1 0]"], "change_in_formation_energy_meV": [-160, 0, -59], "mean_distance_from_As_to_its_4_nearest_As_Å": [2.542, 2.548, 2.551], "mean_distance_from_an_empty_site_of_Ga_to_its_neighbours_Å": [2.158, 2.169, 2.184]}, "(0/-1)_above_the_valence_band_eV": [0.274, 0.312, 0.302], "(-1/-2)_above_the_valence_band_eV": [1.174, 1.225, 1.174]}}, "run_times": ["r²SCAN relaxation and search for lower states of the perfect supercell, in the DFT code (256 atoms): 281 s on 32 vCPUs (AMD EPYC).", "r²SCAN relaxation, in the DFT code, 3 runs (255 atoms): 434 to 1,141 s each on 32 vCPUs (AMD EPYC, Intel Xeon).", "HSE06 relaxation and search for lower states of the perfect supercell, in the DFT code (256 atoms): 90 s on one H200.", "HSE06 relaxation and search for lower states, in the DFT code, 3 runs (255 atoms): 96 to 139 s each on one H200.", "HSE06 relaxations and searches for lower states under strain of the perfect supercell, in the DFT code, 7 runs (256 atoms): 169 to 315 s each on one H200.", "HSE06 relaxations and searches for lower states under strain, in the DFT code, 3 runs (255 atoms): 712 to 744 s each on one H200.", "r²SCAN relaxation, in the DFT code, 2 runs (255 atoms): 186 to 294 s each on 16 vCPUs (AMD EPYC).", "DD-r²SCAN relaxation and search for lower states of the perfect supercell, in the DFT code (256 atoms): 122 s on one H200.", "DD-r²SCAN relaxation and search for lower states, in the DFT code, 3 runs (255 atoms): 122 to 212 s each on one H200.", "r²SCAN relaxation and search for lower states, in the DFT code, 3 runs (255 atoms): 594 to 876 s each on 32 vCPUs (AMD EPYC, Intel Xeon)."]}